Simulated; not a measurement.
{"film": "amorphous In–Ga–Zn oxide (In:Ga:Zn = 1:1:2)", "defect": "an oxygen vacancy", "series": "Oxygen vacancies in amorphous In–Ga–Zn oxide (In:Ga:Zn = 1:1:2), from site to site", "method": "Plane-wave PAW DFT in our DFT code, at the one k-point (¼, ¼, ¼) and at the film's own fixed lattice. r²SCAN found the structures, with the middle of a smooth cutoff at 330 eV in the searches and then at 540 eV. HSE06, DD-PBE0 and HISS are single points at those structures, at 510 eV. DD-PBE0 has 1/ε∞ = 0.28 of exact exchange, by the film's calculated ε∞, and HISS is a double range-separated hybrid. An even number of electrons was relaxed without spin, and then tested for a lower magnetic state in r²SCAN, but in the hybrids only at saddles with a narrow gap. \"HSE06, relaxed\" is no single point, but has each structure converged again in HSE06. At each charge DFT relaxed starting structures about the site, and for a full shell that stayed there a learned potential proposed more. The lowest form at the site was taken, which needn't be the lowest in the cell. Where hops were searched, it then settled, step by step, into any lower minimum that it reaches with its electrons kept, either over less than 0.2 eV or, if that minimum is no hop away, by a way no higher than its lowest hop. Values are for the settled form unless they say otherwise. A vacancy lies at that O site of the perfect film which is left over when all O are matched to those by the least movement, so it can move while trapped electrons stay on some of the same metals. An ionised one often settles at another site, and its main level then includes that move. Annealing, which wasn't done, would let an ionised one find lower sites and the glass close up further about it, and so raise its levels. A hop moves an O or H by over 1.5 Å to another site, or changes what an H is bonded to. It keeps any trapped electrons at every minimum and saddle on its way, and in r²SCAN has a barrier back of at least 0.15 eV. Its barrier is r²SCAN's highest saddle over the start, with no zero-point energy or correction for images. Where it has several, those within 0.1 eV of that one were tested too, and some lower ones, as where its prefactor is large. Its rate adds the waiting time over any of them that lengthens the wait by a quarter or more in some method. An untested one may still be the slowest. A rate is along that one way, and counts no time in any minimum but the start. A hop's end may fall further. A single hop may be undone, so these aren't the activation energies of diffusion. Climbing-image nudged elastic bands (NEBs) ran towards the likeliest neighbouring minima. A saddle was sought at each hump, and any that converged was relaxed down both sides, until saddles, or NEBs with no hump, joined the two ends, or a few rounds had run. The lowest hops found are given, with each sort of end in turn. Rates are from harmonic transition-state theory with quantum modes and no thermal expansion, times Skodje and Truhlar's tunnelling factor for a parabolic barrier. A prefactor is one saddle's rate divided by exp(−barrier/kT), so it includes the zero-point energy, which the barrier leaves out. Every method's rate has r²SCAN's prefactor, in which any other mode within 15 cm⁻¹ of zero counts as 15. The modes are the whole cell's, at the lower cutoff. Structures and charges are r²SCAN's. In, Ga and Zn count as bonded to O within 2.65, 2.35 and 2.5 Å, and to H within 2.45, 2.2 and 2.25. A bond to O is broken or made if it passes that by 0.15 Å on both sides. Coordinates are in Å from the O, the vacant site, the H or the middle of two H.", "film's_making": "The film is modelled by 8 cubic, periodic and stoichiometric cells of 162 atoms, with no surface and no hydrogen of their own. A learned potential cooled each from a melt, at 30 K/ps from 1,900 to 700 K, at no pressure. Most compositions were cooled more slowly, but those like this one then tend to crystallise. r²SCAN relaxed the cells to zero pressure, though a cube keeps a shear stress of about 1 GPa, and aged them: it put a vacancy (neutral, and +2) or a proton at each O, or a hydride beside each metal atom, relaxed, undid that and relaxed again, and kept any form that was over 0.04 eV lower with no O–O or metal–metal bond. A wider search can still find lower ones. A sputtered or ALD film isn't made so, and its structure may differ.", "known_errors": "At 34 sites r²SCAN's search was repeated with twice the effort and another seed. Of their 50 lowest barriers, 37 stayed within 0.05 eV. The rest moved by a median of 24%, and three several-fold, mostly as the defect began in another form. At the full cutoff and with opposite finite differences, 12 hops' r²SCAN prefactors moved by 0.08 of a decade (root mean square; 20%), but the harmonic approximation itself wasn't tested. Converged again in cells eight times as large, in r²SCAN at the lower cutoff, 61 barriers moved by 0.10 eV (root mean square; 12% of their mean), and most where the defect rearranges the film widely. Nine more had saddles whose filled level lay over r²SCAN's conduction edge or within 0.3 eV of it, and at least four of those ionised. Even with their electrons kept at the defect, the nine fell by 25% on average (17% in HSE06 at those structures), and two by over 75%. At the same structures, 31 r²SCAN barriers differed in VASP by 0.05 eV (root mean square; 6%). Against the RPA at the same structures, 36 barriers of defects with H were on average 12% lower in r²SCAN, and 7 to 8% in HSE06 and DD-PBE0, while HISS's scattered by 12%. For 24 of bare vacancies, the root mean square difference was 5% in HSE06 and DD-PBE0, 10% in r²SCAN and 14% in HISS. ", "lab_check": "We found no measured barrier or rate that is known to be this defect's, so these values are unchecked. Models of films' anneals and transistors' drift that were built on like calculations have missed their tests against measurements.", "cell": {"atoms": "In18 Ga18 Zn36 O90", "side_Å": 12.91, "film's_density_g/cm³": 5.67}, "site": "cell 7, site 108 (GaZn2), an O that was chosen at random, apart from its cell's others, but its defect then led to a lower form of the cell, in which it needn't be a typical one", "charges": [{"charge": "+2", "start": {"vacant_O_site_in_the_perfect_film": {"its_metals_(and_how_many_O_each_has)": "Ga at 1.82 Å (4 O), Zn at 1.95 Å (4 O), Zn at 1.97 Å (4 O)", "Bader_charge_e": -1.3, "electron's_potential_energy_over_the_mean_at_O_eV": 0.3}}, "search": "12 relaxations at neighbouring places, 41 NEBs and 42 saddles", "hops": [{"hop": "the vacancy moves", "saddles_on_the_way": 3, "film's_change": {"furthest_move": "O by 3.06 Å", "move_over_0.5_Å": "4 O, 2 Ga and 2 Zn", "bonds_broken": "1 In–O, 3 Ga–O and 2 Zn–O", "bonds_made": "1 Ga–O and 4 Zn–O"}, "saddle": {"its_unstable_mode_moves_most": "O", "moving_O's_metals": "Ga at 1.91 Å (4 O), Zn at 2.00 Å (4 O), Zn at 2.07 Å (5 O)", "atoms_within_3.5_Å_of_the_moving_O_xyz": "O 0.00 0.00 0.00; Ga 0.05 1.04 -1.60; Zn 0.32 0.90 1.76; Zn -0.45 -1.82 0.87; Ga 1.89 -1.19 -1.40; O 0.74 2.52 -0.83; O 0.95 -2.50 -0.70; O 1.34 0.05 -2.55; O -1.40 1.82 2.01; O -1.71 -1.00 2.37; In -2.90 0.40 1.37; Zn -2.21 -2.09 -1.52; O -2.12 -2.76 0.25; Zn 2.03 2.80 0.49", "imaginary_wavenumber_cm⁻¹": 94}, "end": {"metals_about_the_emptied_site": "InGaZn"}, "end_over_the_start_eV": {"r²SCAN": -0.21, "HSE06": -0.26, "DD-PBE0": -0.26, "HISS": -0.32, "HSE06, relaxed": -0.26}, "barrier_eV": {"r²SCAN": 0.97, "HSE06": 1.03, "DD-PBE0": 1.05, "HISS": 1.12, "HSE06, relaxed": 1.03}, "barrier's_range_across_methods": {"eV": 0.15, "percent_of_their_mean": 15}, "zero-point_change_eV": -0.02, "rates": {"100 °C": {"prefactor_THz": 6.8, "log10_of_the_rate_per_second": {"r²SCAN": -0.2, "HSE06": -1.1, "DD-PBE0": -1.3, "HISS": -2.3, "HSE06, relaxed": -1.0}, "range_in_decades": 2.1}, "250 °C": {"prefactor_THz": 6.6, "log10_of_the_rate_per_second": {"r²SCAN": 3.5, "HSE06": 2.9, "DD-PBE0": 2.7, "HISS": 2.0, "HSE06, relaxed": 2.9}, "range_in_decades": 1.5}, "400 °C": {"prefactor_THz": 6.5, "log10_of_the_rate_per_second": {"r²SCAN": 5.6, "HSE06": 5.1, "DD-PBE0": 5.0, "HISS": 4.4, "HSE06, relaxed": 5.1}, "range_in_decades": 1.2}}}, {"hop": "the vacancy moves", "saddles_on_the_way": 4, "film's_change": {"furthest_move": "O by 2.16 Å", "move_over_0.5_Å": "7 O, 1 Ga, 5 Zn and 1 In", "bonds_broken": "3 In–O, 1 Ga–O and 4 Zn–O", "bonds_made": "2 In–O and 6 Zn–O"}, "saddle": {"its_unstable_mode_moves_most": "O", "moving_O's_metals": "Ga at 1.73 Å (3 O), Zn at 1.95 Å (4 O), Zn at 2.49 Å (5 O)", "atoms_within_3.5_Å_of_the_moving_O_xyz": "O 0.00 0.00 0.00; Ga 0.74 0.51 -1.48; Zn -1.69 -0.56 0.81; Zn 0.51 -2.32 0.72; O -0.54 -1.45 2.17; O 2.38 -1.91 0.26; Ga 0.64 -0.24 3.04; O -0.13 1.34 -2.82; O 2.34 -0.09 -2.07; O -2.58 1.51 -1.10; O -0.81 -3.03 -0.74; O 2.23 0.32 2.45; Zn -0.53 2.69 2.03; O -3.21 -1.24 -0.24; Zn 3.34 -0.25 0.97", "imaginary_wavenumber_cm⁻¹": 82}, "end": {"metals_about_the_emptied_site": "InGaZn"}, "end_over_the_start_eV": {"r²SCAN": 0.62, "HSE06": 0.71, "DD-PBE0": 0.77, "HISS": 0.95, "HSE06, relaxed": 0.71}, "barrier_eV": {"r²SCAN": 1.15, "HSE06": 1.29, "DD-PBE0": 1.35, "HISS": 1.56, "HSE06, relaxed": 1.29}, "barrier's_range_across_methods": {"eV": 0.42, "percent_of_their_mean": 31}, "zero-point_change_eV": -0.08, "rates": {"100 °C": {"prefactor_THz": 60.0, "log10_of_the_rate_per_second": {"r²SCAN": -1.7, "HSE06": -3.6, "DD-PBE0": -4.5, "HISS": -7.3, "HSE06, relaxed": -3.6}, "range_in_decades": 5.6}, "250 °C": {"prefactor_THz": 43.0, "log10_of_the_rate_per_second": {"r²SCAN": 2.6, "HSE06": 1.2, "DD-PBE0": 0.6, "HISS": -1.4, "HSE06, relaxed": 1.2}, "range_in_decades": 4.0}, "400 °C": {"prefactor_THz": 38.0, "log10_of_the_rate_per_second": {"r²SCAN": 5.0, "HSE06": 3.9, "DD-PBE0": 3.4, "HISS": 1.9, "HSE06, relaxed": 3.9}, "range_in_decades": 3.1}}}, {"hop": "the vacancy moves", "saddles_on_the_way": 3, "film's_change": {"furthest_move": "O by 2.17 Å", "move_over_0.5_Å": "13 O, 4 Zn, 3 Ga and 1 In", "bonds_broken": "1 In–O, 2 Ga–O and 8 Zn–O", "bonds_made": "1 In–O, 1 Ga–O and 9 Zn–O"}, "saddle": {"its_unstable_mode_moves_most": "O", "moving_O's_metals": "Ga at 1.75 Å (3 O), Ga at 1.86 Å (4 O)", "atoms_within_3.5_Å_of_the_moving_O_xyz": "O 0.00 0.00 0.00; Ga 0.40 -1.67 0.36; Ga -1.72 0.55 0.43; O -1.25 2.09 1.33; Zn 0.44 2.00 2.12; O -0.98 -2.74 0.65; O -2.56 1.30 -1.06; O 2.10 -2.26 0.16; O -2.67 -0.65 1.48; Zn 0.14 -1.69 -2.76; Zn -0.85 3.38 -0.02", "imaginary_wavenumber_cm⁻¹": 81}, "end": {"metals_about_the_emptied_site": "Ga2Zn"}, "end_over_the_start_eV": {"r²SCAN": 0.63, "HSE06": 0.81, "DD-PBE0": 0.87, "HISS": 1.07, "HSE06, relaxed": 0.81}, "barrier_eV": {"r²SCAN": 1.38, "HSE06": 1.46, "DD-PBE0": 1.49, "HISS": 1.56, "HSE06, relaxed": 1.46}, "barrier's_range_across_methods": {"eV": 0.18, "percent_of_their_mean": 13}, "zero-point_change_eV": -0.01, "rates": {"100 °C": {"prefactor_THz": 47.0, "log10_of_the_rate_per_second": {"r²SCAN": -5.0, "HSE06": -6.1, "DD-PBE0": -6.5, "HISS": -7.5, "HSE06, relaxed": -6.1}, "range_in_decades": 2.5}, "250 °C": {"prefactor_THz": 49.0, "log10_of_the_rate_per_second": {"r²SCAN": 0.4, "HSE06": -0.4, "DD-PBE0": -0.7, "HISS": -1.4, "HSE06, relaxed": -0.4}, "range_in_decades": 1.8}, "400 °C": {"prefactor_THz": 49.0, "log10_of_the_rate_per_second": {"r²SCAN": 3.4, "HSE06": 2.7, "DD-PBE0": 2.5, "HISS": 2.0, "HSE06, relaxed": 2.8}, "range_in_decades": 1.4}}}]}, {"charge": "0", "start": {"vacant_O_site_in_the_perfect_film": {"its_metals_(and_how_many_O_each_has)": "Ga at 1.82 Å (4 O), Zn at 1.95 Å (4 O), Zn at 1.97 Å (4 O)", "Bader_charge_e": -1.3, "electron's_potential_energy_over_the_mean_at_O_eV": 0.3}, "trapped_electrons": {"of_the_highest_filled_level": "Ga with 3 O has 22% (and gains 0.73 e), Zn with 3 O has 17% (and gains 0.40 e)", "closest_of_those_metals": "Ga–Zn at 2.58 Å, against 3.19 in the perfect film"}}, "search": "13 relaxations at neighbouring places, 20 NEBs and 23 saddles", "ionising": "It can give electrons to the conduction band. In r²SCAN the lowest such way found has its top 0.91 eV over the start. That is only an upper bound, and has no rate, since the band lies well over its true edge at this k-point. That way is lower than any hop that was found at this charge, so in r²SCAN it would probably ionise first.", "hops": [{"hop": "the vacancy moves", "saddles_on_the_way": 3, "film's_change": {"furthest_move": "O by 3.27 Å", "move_over_0.5_Å": "2 O and 1 Zn", "bonds_broken": "1 Ga–O and 4 Zn–O", "bonds_made": "1 Ga–O and 4 Zn–O"}, "saddle": {"its_unstable_mode_moves_most": "O", "moving_O's_metals": "Ga at 1.95 Å (4 O), Zn at 2.13 Å (4 O), Ga at 2.13 Å (4 O), Zn at 2.28 Å (4 O)", "atoms_within_3.5_Å_of_the_moving_O_xyz": "O 0.00 0.00 0.00; Ga -0.62 -1.09 1.49; Zn 1.97 -0.80 -0.09; Ga -0.46 -0.08 -2.08; Zn -1.55 1.64 0.35; O -1.43 0.62 2.12; Zn 0.37 1.28 2.56; O 1.07 -2.71 -0.71; O -1.59 -1.55 -2.02; O -1.87 -2.29 0.85; O 2.91 0.65 -0.94; O 1.12 -0.76 -2.90; Zn -2.95 -1.43 -0.52; Zn -0.83 -3.30 -0.50; Zn -0.37 3.12 -1.38", "imaginary_wavenumber_cm⁻¹": 263}, "end": {"trapped_electrons": {"of_the_highest_filled_level": "Ga with 3 O has 13% (and gains 0.66 e), Zn with 3 O has 12% (and gains 0.42 e), Zn with 3 O has 7% (and gains 0.19 e)", "closest_of_those_metals": "Ga–Zn at 2.44 Å, against 3.10 in the perfect film"}, "metals_about_the_emptied_site": "GaZn2"}, "end_over_the_start_eV": {"r²SCAN": -0.24, "HSE06": -0.26, "DD-PBE0": -0.27, "HISS": -0.25, "HSE06, relaxed": -0.26}, "barrier_eV": {"r²SCAN": 2.2, "HSE06": 2.48, "DD-PBE0": 2.63, "HISS": 3.12, "HSE06, relaxed": 2.49}, "barrier's_range_across_methods": {"eV": 0.92, "percent_of_their_mean": 36}, "zero-point_change_eV": -0.14, "rates": {"100 °C": {"prefactor_THz": 5800.0, "log10_of_the_rate_per_second": {"HSE06": -17.8, "DD-PBE0": -19.8, "HISS": -26.4, "HSE06, relaxed": -17.8}, "range_in_decades": 8.7}, "250 °C": {"prefactor_THz": 3300.0, "log10_of_the_rate_per_second": {"HSE06": -8.4, "DD-PBE0": -9.9, "HISS": -14.6, "HSE06, relaxed": -8.4}, "range_in_decades": 6.2}, "400 °C": {"prefactor_THz": 2600.0, "log10_of_the_rate_per_second": {"HSE06": -3.2, "DD-PBE0": -4.3, "HISS": -8.0, "HSE06, relaxed": -3.2}, "range_in_decades": 4.8}}, "notes": ["At the saddle, in r²SCAN, the highest filled level lies over the conduction edge or within 0.3 eV of it, so in a larger cell the band may take its electrons.", "Its prefactor is unusually large, as the modes are much softer at the saddle. The harmonic rate may be too high, or another of its saddles may limit it."]}], "notes": ["Its first way out only rearranged the O about it, while its electrons stayed on the same two metals. The search went on past such minima, and counted them as its own site."]}], "note_on_the_runs": "A run of rough relaxations has up to four, with the time of all and the steps of the longest.", "run_times": ["rough r²SCAN relaxations of a search, in our DFT code, 7 runs (161 atoms): 59 to 580 s each on 8 vCPUs (AMD EPYC).", "rough r²SCAN bands, with their saddles and descents, in our DFT code, 60 runs (161 atoms): 133 to 1,715 s each on 8 vCPUs (AMD EPYC).", "r²SCAN saddle search and single point, in our DFT code, 5 runs (161 atoms): 231 to 1,410 s each on 8 vCPUs (AMD EPYC, Intel Xeon).", "single points in HSE06, DD-PBE0, HISS, with the search for lower states, in our DFT code, 6 runs (161 atoms): 38 to 65 s each on one H200.", "HSE06 saddle search and single point, in our DFT code, 3 runs (161 atoms): 27 to 34 s each on one H200.", "r²SCAN relaxation and single point, in our DFT code, 4 runs (161 atoms): 209 to 926 s each on 8 vCPUs (AMD EPYC, Intel Xeon).", "HSE06 relaxation and single point, in our DFT code, 3 runs (161 atoms): 26 to 30 s each on one H200.", "the whole cell's rough r²SCAN force constants, by finite differences, in our DFT code, 5 runs (161 atoms): 155 to 189 s each on one H200.", "rough r²SCAN bands, with their saddles and descents, in our DFT code (161 atoms): 44 s on one H100.", "single points in HSE06, DD-PBE0, HISS, with the search for lower states, in our DFT code, 2 runs (161 atoms): 41 to 122 s each on one H100.", "HSE06 saddle search and single point, in our DFT code (161 atoms): 37 s on one H100.", "HSE06 relaxation and single point, in our DFT code (161 atoms): 27 s on one H100.", "the whole cell's rough r²SCAN force constants, by finite differences, in our DFT code, 2 runs (161 atoms): 166 to 194 s each on one H100.", "single points in r²SCAN, HSE06, DD-PBE0, HISS, with the search for lower states, in our DFT code, 2 runs (161 atoms): 40 to 41 s each on one H100."]}